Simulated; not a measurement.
{"series": "Single impacts of H at 5 eV on amorphous Si₃N₄, along the normal, aimed at a point 0.1 Å from the highest atom of the first element in the host's formula", "what_changes": "the surface's ending or coverage, and with it the atoms at the aim", "about": "These values are gathered from the members' own records, and the series may have further members that aren't given here. A pair of members is compared in the methods that have both. The methods disagree on it if two put it in opposite orders, each by more than any stated margin, and it's otherwise too close to tell if one is within that margin. Signs are counted likewise. A percentage is null where the mean size is within the margin. Agreement between methods doesn't show that they're right.", "quantities": [{"quantity": "the share of its energy that the projectile takes away, in %", "methods_and_checks": ["Each value is from one trajectory of a neutral atom into a slab at rest, by Born–Oppenheimer dynamics in VASP in the functional that is named. It hasn't been checked against measurements. The periodic cells are small, which can change what leaves and the damage. Such cells were tested against much larger ones with Ar, on a learned potential. Where either cell lost an atom off its top, both lost as many in about 70%. The counts of broken bonds differed by 28% of their mean. Bonds are judged by distance."], "members": [{"member": "a rearranged form of amorphous Si₃N₄ with F and NH", "note": "In r²SCAN: The H is reflected, and keeps 3.37 eV (67.4% of its energy). Nothing else leaves within 116 fs. No bond is left broken or new. Its own record lists a doubt.", "r²SCAN": 67.4}, {"member": "a rearranged form of amorphous Si₃N₄ with NH₂ and NH", "note": "In r²SCAN: The H stays, and once relaxed lies 0.2 Å above the host's top, bonded to 1 N (1.01 Å). Knocked off the top: H. Once relaxed, atoms of the slab that have moved by over 1 Å: 1 H (it began level with the host's top), of which 1 took a like atom's place (1 with no change of bonds, as when a group turns). The furthest move is 1.83 Å. Bonds between its remaining atoms that are broken: none. New ones: none. Its own record lists a doubt.", "r²SCAN": 0.0}]}, {"quantity": "the projectile's greatest depth beneath the top layer of Si atoms, in Å", "methods_and_checks": ["Each value is from one trajectory of a neutral atom into a slab at rest, by Born–Oppenheimer dynamics in VASP in the functional that is named. It hasn't been checked against measurements. That layer's height is the one above which the slab at rest has about one such atom per 30 Å²."], "members": [{"member": "a rearranged form of amorphous Si₃N₄ with F and NH", "note": "Its highest Si, which is bonded to 3 N and 1 F, lies 0.5 Å above that layer, and its highest atom of any kind 2.0 Å. Its own record lists a doubt.", "r²SCAN": -1.83}, {"member": "a rearranged form of amorphous Si₃N₄ with NH₂ and NH", "note": "Its highest Si, which is bonded to 4 N, lies 1.3 Å above that layer, and its highest atom of any kind 3.6 Å. Its own record lists a doubt.", "r²SCAN": -2.42}]}, {"quantity": "the greatest kinetic energy of any of the slab's atoms, in eV", "methods_and_checks": ["Each value is from one trajectory of a neutral atom into a slab at rest, by Born–Oppenheimer dynamics in VASP in the functional that is named. It hasn't been checked against measurements."], "members": [{"member": "a rearranged form of amorphous Si₃N₄ with F and NH", "note": "Its own record lists a doubt.", "r²SCAN": 0.7}, {"member": "a rearranged form of amorphous Si₃N₄ with NH₂ and NH", "note": "Its own record lists a doubt.", "r²SCAN": 1.75}]}, {"quantity": "the potential energy at the step with the greatest force on the projectile, in eV", "methods_and_checks": ["Single points in VASP on structures from one r²SCAN trajectory for each member, counted from the slab at rest and the projectile far away. All the methods share those structures, and what an impact leaves is partly chance, so their agreement doesn't make a jump between members a trend. No such energy has been checked against a measurement."], "members": [{"member": "a rearranged form of amorphous Si₃N₄ with F and NH", "note": "Its own record lists a doubt.", "r²SCAN": 3.85, "r²SCAN+rVV10": 3.78, "PBEsol": 3.44, "RPBE": 3.91}, {"member": "a rearranged form of amorphous Si₃N₄ with NH₂ and NH", "note": "Its own record lists a doubt.", "r²SCAN": 2.15, "r²SCAN+rVV10": 2.12, "PBEsol": 2.0, "RPBE": 2.25}], "agreement": {"margin": 0.2, "all methods": {"on_each_member's_sign": {"agree": 2, "disagree": 0}, "on_each_pair's_order": {"agree": 1, "disagree": 0}}, "r²SCAN+rVV10 against r²SCAN": {"on_each_member's_sign": {"agree": 2, "disagree": 0}, "on_each_pair's_order": {"agree": 1, "disagree": 0}, "mean_difference": -0.05, "mean_absolute_difference_as_percent_of_the_mean_size": 1.7, "mean_absolute_difference_in_changes_between_members_as_percent_of_their_mean_size": 2.4}, "PBEsol against r²SCAN": {"on_each_member's_sign": {"agree": 2, "disagree": 0}, "on_each_pair's_order": {"agree": 1, "disagree": 0}, "mean_difference": -0.28, "mean_absolute_difference_as_percent_of_the_mean_size": 9.3, "mean_absolute_difference_in_changes_between_members_as_percent_of_their_mean_size": 15.3}, "RPBE against r²SCAN": {"on_each_member's_sign": {"agree": 2, "disagree": 0}, "on_each_pair's_order": {"agree": 1, "disagree": 0}, "mean_difference": 0.08, "mean_absolute_difference_as_percent_of_the_mean_size": 2.7, "mean_absolute_difference_in_changes_between_members_as_percent_of_their_mean_size": 2.4}}}]}